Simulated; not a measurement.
{"property": "ideal tensile strength", "host": "Nb", "host_structure": "bcc", "load": "tension along [1 1 1]", "series": ["Ideal strengths of bcc Nb", "The ideal strength of bcc crystals in tension along [1 1 1]"], "definition": "The crystal is stretched along [1 1 1], which is z, with its atoms and the other five stresses relaxed. The x axis is along [1 -1 0]. The ideal strength is the first peak of the true stress against the engineering strain, along a path that keeps the cell's periodicity and the symmetry that the load leaves. It is an upper bound for a crystal with no defects, and real ones usually fail far below it.", "method": "r²SCAN, PBEsol and RPBE each relaxed the crystal and followed its own path, in VASP 6.6.1 (a patched build), in a cell of 1 atom with 16,384 k-points and Methfessel–Paxton smearing of 0.16 eV. All values are from plane waves to 600 eV and the PAW dataset Nb_sv_GW. Stresses were corrected for the basis's Pulay stress. An optimiser of ours relaxed whatever the load's symmetry leaves free, until what was left should change the stress by about 1% or 0.02 GPa, though a point, even the peak, can be some 6% high where the crystal is about to give way. The highest point was then nudged, within that symmetry, and relaxed again more tightly. A fall of under 2% or 0.12 GPa isn't counted as a peak. The peak is the highest calculated point, so its strain can be off by half a step, and its stress can be about 2% low. The runs had no spin, and at the highest stress a start from parallel moments found no lower state. r²SCAN's path was tested near its highest stress, and further back if it was unstable there. The test took the phonons by finite displacements (Phonopy), at the 32 wavevectors of a supercell of 32 atoms with 200 k-points, and long waves in every direction from the elastic constants under that stress. It misses instabilities at other wavevectors, and any that has healed by that strain. Wavevectors are in the conventional cell's reciprocal vectors. There is no spin–orbit coupling, zero-point motion or temperature.", "known_errors": "On the cases calculated so far, the main method missed its check against published measurements, most of them taken from abstracts or at second hand: the limit in tension should be at least the strength of the best whiskers, nanowires and sheets, and was 2.4 times that at the median of 31 axes. But it was over 10% below in 5, mostly fcc metals along [1 1 0], whose measurements are themselves doubtful. Over all, the order was right in 84% of the pairs whose measurements differ by over 30%. In a sample of cases, a finer k-mesh with less smearing moved most peaks by under 1%, but several metals' by up to 7%. Where a curve pauses, the mesh can also decide whether that pause counts as the first peak, and so change the value severalfold. Single points in a second code, our DFT code, on the same structures gave most peak stresses within 2%, and all over 1 GPa within 6%. A metal's first slope is less certain than its peak. ", "peak_stress_GPa": {"r2SCAN": 28.3, "PBEsol": 29.0, "RPBE": 26.0}, "agreement": "The methods span 3 GPa, or 11% of their mean size.", "strain_at_the_peak_percent": {"r2SCAN": 36.4, "PBEsol": 35.0, "RPBE": 35.0}, "how_the_path_ends": {"r2SCAN, PBEsol and RPBE": "The stress passes through a smooth peak."}, "earlier_instability": "In r²SCAN the path becomes unstable at about 29.4% strain and 25.9 GPa, which is 92% of its highest stress, by a long elastic wave that runs along about (0.5, 0.9, 0) in x, y and z and moves the atoms along (0.5, -0.3, 0.8). Beyond that the crystal would leave this path. It may fail there, or turn into a less symmetric form that carries more, which wasn't followed.", "peak_stress_over_modulus_under_this_load_r2SCAN": 0.888, "unstrained_crystal": {"space_group": "Im-3m (229)", "conventional_cell_to_which_the_indices_refer": {"r2SCAN": {"a_ang": 3.303}, "PBEsol": {"a_ang": 3.272}, "RPBE": {"a_ang": 3.329}}, "modulus_under_this_load_from_the_elastic_constants_r2SCAN_GPa": 32, "the_same_from_a_parabola_through_the_path's_first_three_points_r2SCAN_GPa": 35, "structure_r2SCAN": {"cell_ang": [[-2.336, -1.349, 0.954], [2.336, -1.349, 0.954], [0.0, 2.697, 0.954]], "atoms_ang": ["Nb 0.000 0.000 0.000"]}}, "path_r2SCAN": {"columns": ["strain_percent", "stress_GPa", "energy_meV_per_atom", "volume_change_percent", "strain_along_x_percent", "strain_along_y_percent", "the_Nb–Nb_bond_that_stretches_most_ang"], "rows": ["0.0 | 0.0 | 0.0 | 0.0 | 0.0 | 0.0 | 2.861", "1.0 | 0.4 | 0.2 | 0.1 | -0.5 | -0.5 | 2.889", "2.5 | 1.16 | 1.5 | 0.2 | -1.1 | -1.1 | 2.932", "3.8 | 1.59 | 3.4 | 0.3 | -1.7 | -1.7 | 2.968", "4.4 | 1.69 | 4.5 | 0.3 | -1.9 | -1.9 | 2.986", "5.0 | 1.73 | 5.6 | 0.4 | -2.2 | -2.2 | 3.004", "7.5 | 3.4 | 11.9 | 0.8 | -3.2 | -3.2 | 3.075", "10.0 | 6.21 | 24.3 | 1.6 | -3.9 | -3.9 | 3.147", "12.5 | 9.32 | 44.4 | 2.6 | -4.5 | -4.5 | 3.218", "15.0 | 12.6 | 72.2 | 3.7 | -5.0 | -5.0 | 3.29", "17.5 | 15.5 | 107.7 | 4.8 | -5.5 | -5.5 | 3.361", "20.0 | 18.3 | 149.9 | 6.0 | -6.0 | -6.0 | 3.433", "22.5 | 20.9 | 198.4 | 7.3 | -6.4 | -6.4 | 3.504", "25.0 | 23.0 | 252.4 | 8.5 | -6.8 | -6.8 | 3.576", "27.5 | 24.7 | 310.5 | 9.7 | -7.2 | -7.2 | 3.648", "30.0 | 26.3 | 372.2 | 10.9 | -7.6 | -7.6 | 3.719", "32.5 | 27.5 | 436.6 | 12.2 | -8.0 | -8.0 | 3.791", "35.0 | 28.2 | 502.6 | 13.2 | -8.4 | -8.4 | 3.862", "36.4 | 28.3 | 538.6 | 13.6 | -8.7 | -8.7 | 3.901", "37.5 | 28.3 | 569.1 | 14.0 | -9.0 | -9.0 | 3.934", "40.0 | 27.2 | 633.5 | 14.4 | -9.6 | -9.6 | 4.005"]}, "tests_of_stability_r2SCAN": {"columns": ["strain_percent", "lowest_phonon", "stiffness_of_the_softest_long_wave_GPa"], "rows": ["20.0 | 2.48 THz at q = (0.5, 0.5, 0) | 26.5", "27.5 | 1.59 THz at q = (0.5, 0.5, 0) | 5.2", "30.0 | 1.19 THz at q = (0.5, 0.5, 0) | -1.5", "32.5 | 0.66i THz at q = (0.5, 0.5, 0) | -8.5"]}, "path_PBEsol_strain_percent_and_stress_GPa": "0.0 0.01; 1.0 0.59; 2.5 1.4; 3.8 1.78; 5.0 2.14; 7.5 4.42; 10.0 7.44; 12.5 10.7; 15.0 14.0; 17.5 17.0; 20.0 19.8; 22.5 22.5; 25.0 24.6; 27.5 26.3; 30.0 27.8; 32.5 28.7; 35.0 29.0; 37.5 28.1", "path_RPBE_strain_percent_and_stress_GPa": "0.0 0.0; 1.0 0.53; 2.5 1.42; 5.0 2.34; 7.5 4.04; 10.0 6.69; 12.5 9.54; 15.0 12.4; 17.5 15.1; 20.0 17.6; 22.5 19.9; 25.0 21.8; 27.5 23.3; 30.0 24.6; 32.5 25.5; 35.0 26.0; 37.5 25.6; 40.0 24.3", "at_the_highest_stress_r2SCAN": {"space_group": "R-3m (166)", "stresses_xx_yy_zz_yz_xz_xy_GPa_tension_positive": [0.0, 0.0, 28.3, 0.0, 0.0, 0.0], "bonds_in_the_cell_with_their_lengths_unstrained_and_here_ang": ["1 Nb–Nb: 2.86 to 3.90", "3 Nb–Nb: 3.30 to 3.58", "3 Nb–Nb: 2.86 to 2.78"], "structure": {"cell_ang": [[-2.132, -1.231, 1.3], [2.132, -1.231, 1.3], [0.0, 2.462, 1.3]], "atoms_ang": ["Nb 0.000 0.000 0.000"]}}, "run_times": ["r²SCAN relaxation of the crystal, in VASP (1 atoms): 208 s on 16 vCPUs (AMD EPYC).", "r²SCAN relaxations along the path, in VASP, 2 runs (1 atoms): 584 to 1,246 s each on 16 vCPUs (AMD EPYC).", "r²SCAN single point at the peak, and a trial of moments, in VASP (1 atoms): 329 s on 16 vCPUs (Intel Xeon).", "r²SCAN phonons and stiffness of the unstrained crystal, in VASP (32 atoms): 2,210 s on 32 vCPUs (AMD EPYC).", "r²SCAN phonons and stiffness of the strained crystal, in VASP, 4 runs (32 atoms): 5,638 to 8,121 s each on 32 vCPUs (AMD EPYC, Intel Xeon).", "PBEsol relaxation of the crystal, in VASP (1 atoms): 25 s on 16 vCPUs (AMD EPYC).", "PBEsol relaxations along the path, in VASP (1 atoms): 650 s on 16 vCPUs (Intel Xeon).", "RPBE relaxation of the crystal, in VASP (1 atoms): 26 s on 16 vCPUs (AMD EPYC).", "RPBE relaxations along the path, in VASP (1 atoms): 713 s on 16 vCPUs (AMD EPYC)."]}